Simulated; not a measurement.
{"formula": "Y2GeO4(CO3)", "space_group": "P-1", "property": "effective masses", "method": {"name": "r²SCAN without spin–orbit coupling or phonons, as the bare bands' conductivity masses, averaged over each edge's carriers at 300 K", "program": "The DFT code and BoltzTraP2 26.3.1", "known_error": "We have no test on bands as narrow as its holes', whose masses depend strongly on the functional, and whose real carriers often hop as small polarons, while in our tests the electrons' masses of 12 semiconductors were 8% off HSE06's."}, "notes": ["A carrier's mass is the harmonic mean over directions.", "The distance to the next band is the least at one k-point, among the states within 0.1 eV of the edge.", "The remaining notes are on the crystal's structure and ground state.", "The gap in r²SCAN is typically 20 to 30% too narrow, by our tests."], "structure": {"cell": {"a": 6.566, "b": 6.703, "c": 6.729, "alpha": 96.78, "beta": 116, "gamma": 92.9}, "sites": [["Y", "2i", 0.2474, 0.3273, 0.3186], ["Y", "2i", 0.2508, 0.0862, 0.8001], ["Ge", "2i", 0.2368, 0.8376, 0.2547], ["C", "2i", 0.3041, 0.5878, 0.7693], ["O", "2i", 0.039, 0.2477, 0.9514], ["O", "2i", 0.1578, 0.712, 0.7543], ["O", "2i", 0.163, 0.0242, 0.4166], ["O", "2i", 0.234, 0.402, 0.669], ["O", "2i", 0.3744, 0.6569, 0.4118], ["O", "2i", 0.3974, 0.9769, 0.1586], ["O", "2i", 0.4821, 0.354, 0.1228]], "relaxed_in": "r²SCAN", "starting_structure": "a guess, made by putting other elements into another crystal's structure, and relaxing or resizing it with learned potentials"}, "values": {"electron_mass_mₑ": 0.68, "electron_masses_by_direction_mₑ": {"at 14° from [11−1]": 0.55, "at 18° from the normal to the ac plane": 0.69, "at 17° from [101]": 0.86}, "electron_density_of_states_mass_mₑ": 0.66, "effective_density_of_conduction_states_at_300_K_per_cm3": 1.3e+19, "conduction_bottom_at": "Γ", "distance_to_the_next_conduction_band_eV": 0.47, "hole_mass_mₑ": 9.0, "hole_masses_by_direction_mₑ": {"at 14° from [111]": 4.3, "at 11° from [1−10]": 13, "at 11° from c": 37}, "hole_density_of_states_mass_mₑ": 11, "effective_density_of_valence_states_at_300_K_per_cm3": 9.6e+20, "valence_top_at": "Γ", "distance_to_the_next_valence_band_eV": 0.19}, "ground_state": {"method": "r²SCAN", "program": "dft", "energy_above_hull_meV_per_atom": 0, "magnetic_order": "none"}, "run_times": {"this_property": ["r²SCAN single point with band energies, 5 runs (22 atoms, 48 k-points): from 10 s (bands at 110 k-points) to 24 s (bands at 320 k-points) on 16 vCPUs (AMD EPYC), summing to 90 s.", "BoltzTraP2, band interpolation and Boltzmann transport (22 atoms, 3 bands, 631 irreducible k-points): 6 s on 4 vCPUs (AMD EPYC).", "Together these used 24 vCPU-minutes."]}}